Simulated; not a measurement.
{"reaction": "In(CH3)2(OH) + H2O → In(CH3)(OH)2 + CH4", "what": "Protolysis in the gas: the OH of H2O takes the place of CH3 on In, and that leaves with its H.", "about": "One reaction of two uncharged molecules in the gas. The first is a precursor for atomic layer or chemical vapour deposition, a fragment of one or the product of its earlier exchanges, and the other a co-reactant, etchant, by-product or radical that it may meet. Such reactions run where doses overlap, and are only analogues of those on a surface. The reaction was listed by rule, so the same pair may react faster in another way, and its molecules may never have been made. Each is taken as a monomer, though some, such as BH3 and many of Al's, dimerise. Formulas show which atoms are joined, and no multiple bonds.", "method": {"program": "PySCF 2.15.1, in Gaussian basis sets with density fitting. Elements beyond Kr have scalar-relativistic core potentials, and lighter ones no relativity.", "search": "The learned potential OrbMol-v2 searched each molecule's shapes, conformers and spins. It sought the path from random guesses with the bonds half made, and by drawing the free molecules together, and followed each saddle down on both sides. Isomers of one complex are taken to interconvert freely.", "structures": "The lowest few forms of each molecule and the lowest path's saddles were relaxed in ωB97X-D3(BJ), in def2-TZVP with def2-SVP on C and H. So were that path's intermediates, and the reactants' complex and the deepest one where the potential binds them by over 34 kJ/mol, in one whole spin. That functional also gave the harmonic vibrations (by finite differences), the dipoles, the Mayer bond orders and the Hirshfeld charges, whose free atoms are spherical, spin-restricted Hartree–Fock ones.", "energies": "Single points on those structures in def2-TZVPD, with no counterpoise correction. ωB97M-V is the main method, and each molecule has the spin that is lowest in it. Open shells are unrestricted, and so is a singlet saddle, pair's complex or molecule with a partly filled d shell, where ωB97X-D3(BJ) finds that lower. Those states were tested for stability only in that functional, from which the others start. The d⁰ molecules of Cr, Ru and Os were tested too, unless a doubt says otherwise, but are taken as open shells only where all four functionals prefer that by 8 kJ/mol or more, since exact exchange favours it. Other singlet molecules are restricted and untested. r²SCAN has no exact exchange, and usually puts barriers too low. Spin–orbit coupling is left out, but for the levels of free O, OH and halogen atoms, which are from separate first-order PBE0 runs in our DFT code.", "CCSD(T)": "On restricted Hartree–Fock orbitals with a frozen core, in def2-TZVPP, plus MP2's change on going to def2-QZVPP. It isn't extrapolated to a complete basis. Transition metals' outer s and p shells, and the d shells of Ga to Br and In to I, are correlated in these valence bases with no counterpoise correction, which overbinds their saddles and complexes (by up to 26 kJ/mol, or 39%, in a few tests in MP2).", "thermal_terms": "Ideal gases at 1 bar, of rigid rotors with unscaled harmonic vibrations, each in one conformer. The entropy of modes under about 100 cm⁻¹ is damped by Grimme's formula. All the methods share these terms.", "rates": "Transition-state theory from the free reactants over each saddle, with Eckart's tunnelling. That is in series with their meeting, as hard spheres 5 Å across, and with the products' parting, by detailed balance with such a meeting (or for a single product, with its falling apart at kT/h). They're forward rates, in the limit of high pressure, with any complex in a steady state. An error of 10 kJ/mol changes one eightfold at 300 °C. The shared entropies' error can be tenfold too, and isn't in the spread."}, "known_errors": ["Against measurements on small molecules, ωB97M-V missed three of our five marks. Its reaction enthalpies are off by 7 kJ/mol on average (8%) in 27 cases with no transition metal, which passed, and by 20 (24%) in 14 with one, which missed. Its 16 rates of abstraction are off threefold on average, which passed. Its 12 other rates are off twentyfold, and their changes between like cases by 106%, which missed. The worst are its only two of transition metals: Ti(NMe2)4 with NH3 is ten million times too slow, for no known reason, and Fe(CO)4 with H2, which changes spin, 20,000 times too fast. Its 20 activation energies are off by 7 kJ/mol (42%), which missed. In that order CCSD(T), which lacks that Ti case, is off by 6%, 16%, elevenfold, eightfold and 21%. Four more cases have no calculated rate. Nearly all the rates are of silanes and germanes, and none is of Mo, W, Ru, Rh or Ir, nor of an exchange between centres, a silylation, an addition to an oxo or a transfer of O.", "In 47 random cases with a rate, most of them small, a separate search from other random starts gave one over ten times higher in 1 (2%), by 300,000 times, and over ten times lower in 2.", "DFT refines only the potential's lowest saddle for a stage, unless that fails. "], "molecules": {"In(CH3)2(OH)": {"spin": "singlet", "reacting_bonds": ["In–C 2.14 Å, order 1.04"], "charges_e": ["In +0.65"], "dipole_D": 2.5, "symmetry_number": 1}, "H2O": {"spin": "singlet", "reacting_bonds": ["H–O 0.96 Å, order 1.00"], "dipole_D": 2.05, "symmetry_number": 2}, "In(CH3)(OH)2": {"spin": "singlet", "reacting_bonds": ["In–O 1.99 Å, order 0.99"], "charges_e": ["In +0.73"], "dipole_D": 3.13, "symmetry_number": 1}, "CH4": {"spin": "singlet", "reacting_bonds": ["H–C 1.10 Å, order 1.00"], "dipole_D": 0.0, "symmetry_number": 12}}, "reaction_enthalpy_at_298_K_kJ_mol": {"ωB97M-V": -52.8, "PW6B95-D3(BJ)": -55.7, "PBE0-D3(BJ)": -49.6, "r²SCAN-D4": -59.6, "CCSD(T)": -53.6, "range": "10.0 kJ/mol, 18% of their mean size", "signs": "agree"}, "of_which_zero_point_kJ_mol": 3.8, "reaction_entropy_at_298_K_J_mol_K": -19.3, "ωB97M-V_reaction_free_energy_at_1_bar_kJ_mol": {"100 °C": -45.9, "200 °C": -44.3, "300 °C": -42.6, "400 °C": -41.0}, "paths": [{"whole_spin": "singlet", "tries": 264, "path": "The lowest found. A lower one may exist.", "stages": [{"saddle_between": "the reactants' complex and the products' complex, by descents in DFT", "imaginary_mode_cm-1": "1428i", "enthalpy_over_the_free_reactants_at_298_K_kJ_mol": {"ωB97M-V": 58.2, "PW6B95-D3(BJ)": 60.7, "PBE0-D3(BJ)": 52.1, "r²SCAN-D4": 39.8, "CCSD(T)": 57.8, "range": "20.9 kJ/mol, 39% of their mean size", "signs": "agree"}, "of_which_zero_point_kJ_mol": -2.6, "entropy_at_298_K_J_mol_K": -149.2, "parting": ["In–C 2.38 Å, order 0.55", "H–O 1.25 Å, order 0.44"], "forming": ["In–O 2.17 Å, order 0.53", "H–C 1.42 Å, order 0.47"], "charge_on_the_first_reactants_atoms_e": 0.09, "structure_Å": "In 0.00 0.00 0.00; C 0.44 -0.37 2.04; H -0.08 -1.28 2.39; H 0.11 0.47 2.66; H 1.52 -0.51 2.17; C 0.89 -1.58 -1.54; H 1.21 -1.62 -2.59; H -0.13 -2.02 -1.56; H 1.55 -2.25 -0.97; O -1.68 0.62 -0.88; H -2.41 0.78 -0.28; O 1.49 0.97 -1.24; H 1.11 1.58 -1.89; H 1.29 -0.22 -1.56"}], "lowest_complexes_found": [{"what": "the reactants' complex", "enthalpy_over_the_free_reactants_at_298_K_kJ_mol": {"ωB97M-V": -60.0, "PW6B95-D3(BJ)": -55.0, "PBE0-D3(BJ)": -58.0, "r²SCAN-D4": -63.4, "range": "8.4 kJ/mol, 14% of their mean size", "signs": "agree"}, "entropy_at_298_K_J_mol_K": -143.5, "parting": ["In–C 2.13 Å, order 1.06", "H–O 0.97 Å, order 0.97"], "forming": ["In–O 2.40 Å, order 0.31", "H–C 3.42 Å, order 0.00"], "other_bonds_between_the_two": ["O–H 1.76 Å, order 0.12"], "charge_on_the_first_reactants_atoms_e": -0.07}]}], "rates": {"°C": [100, 200, 300, 400], "log10_rate_constant_cm3_per_molecule_and_s": {"ωB97M-V": [-21.7, -20.1, -18.9, -18.1], "PW6B95-D3(BJ)": [-22.0, -20.3, -19.2, -18.3], "PBE0-D3(BJ)": [-20.8, -19.4, -18.4, -17.6], "r²SCAN-D4": [-19.1, -18.0, -17.2, -16.6], "CCSD(T)": [-21.6, -20.0, -18.9, -18.0], "range": [2.9, 2.3, 2.0, 1.7]}, "ωB97M-V_log10_chance_per_collision": [-12.4, -10.9, -9.8, -8.9], "ωB97M-V_limited_at_300_°C_by": "a saddle", "ωB97M-V_tunnelling_factor_at_the_highest_saddle": [4.8, 2.4, 1.8, 1.5]}, "run_times": ["search over shapes, conformers and spins, with the learned potential OrbMol-v2, 4 runs (3 to 11 atoms): 9 to 29 s each on 4 vCPUs (AMD EPYC, Intel Xeon).", "ωB97X-D3(BJ) relaxations and vibrations, and single points in four functionals, in PySCF, 4 runs (3 to 11 atoms): 15 to 351 s each on 4 vCPUs (AMD EPYC).", "search for a reaction's path, with the learned potential OrbMol-v2, 2 runs (14 atoms): 315 to 579 s each on 16 vCPUs (AMD EPYC).", "ωB97X-D3(BJ) saddle search and vibrations, and single points in four functionals, in PySCF (14 atoms): 993 s on 8 vCPUs (Intel Xeon).", "ωB97X-D3(BJ) relaxation of a complex, its vibrations, and single points in four functionals, in PySCF (14 atoms): 413 s on 8 vCPUs (Intel Xeon).", "CCSD(T) in a triple-zeta basis, and MP2 in that and a quadruple-zeta one, in PySCF (14 atoms): 1,006 s on 16 vCPUs (AMD EPYC).", "CCSD(T) in a triple-zeta basis, and MP2 in that and a quadruple-zeta one, in PySCF, 2 runs (9 to 11 atoms): 377 to 415 s each on 8 vCPUs (AMD EPYC, Intel Xeon).", "CCSD(T) in a triple-zeta basis, and MP2 in that and a quadruple-zeta one, in PySCF, 2 runs (3 to 5 atoms): 5 to 7 s each on 4 vCPUs (AMD EPYC)."]}